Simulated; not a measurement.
{"property": "energy of slip along a plane", "host": "Zr", "host_structure": "hcp", "slip": "slip by 1/3[1 -1 0 0] on (0 0 0 1)", "condition": "−3% of normal strain", "series": ["The slip by 1/3[1 -1 0 0] on (0 0 0 1) in hcp Zr, by normal strain"], "definition": "It's the generalised stacking-fault energy: the excess over the perfect crystal, for each unit of area, as the crystal above a plane slips on that below. Its highest value is the unstable fault energy, and isn't a dislocation's Peierls barrier. On the straight path the atoms and the cell relax only along the normal. No atom relaxes along the vector, and the plane keeps its smallest cell, so a lower route may exist. The strain lies along the normal, with the plane's lattice held. Every functional's energy is at r²SCAN's constant normal stress, and counts the work done against that, which is most of the strain's effect, so their agreement on it says little.", "method": "r²SCAN, with plane waves and PAW, in a leaning periodic cell of 8 atoms with no vacuum, and one slip plane in its 20 Å. The learned potential PET-MAD mapped 77 shifts, up to 0.7 Å to either side of the straight path, in the unstrained neutral crystal. It found no route over 4% lower, and r²SCAN's top fell by under 2% when it was shaken and freed sideways. The plane waves faded out smoothly about a cutoff of 300 eV, with Gaussian smearing of 0.2 eV, and energies are taken to zero width. It was relaxed on 14×14×3 k-points, and its energy is on 27×27×5. The DFT code's search for lower electronic states ran on each final structure, and included magnetic ones. PBEsol, RPBE and LDA repeated the highest points and the end as single points on r²SCAN's structures, at 300, 300 and 300 eV. The structures were scaled by 0.986 for PBEsol, 1.007 for RPBE and 0.976 for LDA, which brings the pure host to that functional's own volume. There is no spin–orbit coupling, and no vibration or temperature. Neighbours are listed out to 3.89 Å, or to 1.22 times the nearest one's distance if that is more.", "known_errors": "The energy of slip hasn't been checked against measurements. Cells half as long again moved six curves' tops by 0.3% on average. A search on a wider grid, with about four times the points, found no lower unbroken path for any of 20 curves drawn at random. The effect of strain or of carriers hasn't been checked against measurements.", "geometry_r2SCAN": {"vector_in_the_printed_cells_ang": [0.0, 1.873, 0.0], "its_length_ang": 1.873, "gap_between_the_atomic_planes_ang": 2.5}, "straight_path": {"highest_energy_mJ_per_m2": {"r2SCAN": 366, "PBEsol": 249, "RPBE": 302, "LDA": 202}, "agreement": "The methods agree on the sign. They span 164, or 59% of their mean size.", "its_share_of_the_vector": 0.68, "steepest_slope_r2SCAN_GPa": 4.3, "curve_r2SCAN": {"share_of_the_vector": [0.1, 0.2, 0.3, 0.4, 0.5, 0.6, 0.68, 0.7, 0.8, 0.9, 1.0], "energy_mJ_per_m2": [18.2, 70.2, 144, 222, 296, 354, 366, 364, 338, 313, 303], "restoring_stress_GPa": [1.81, 3.24, 3.9, 3.88, 3.26, 1.58, -0.18, -0.55, -1.46, -1.01, 0.0], "expansion_along_the_normal_ang": [0.0, 0.0, 0.0, 0.01, 0.01, 0.01, 0.01, 0.01, 0.01, 0.02, 0.03], "shortest_distance_across_the_plane_ang": ["Zr–Zr 3.07", "Zr–Zr 3.04", "Zr–Zr 3.02", "Zr–Zr 3.01", "Zr–Zr 3.01", "Zr–Zr 3.02", "Zr–Zr 3.03", "Zr–Zr 3.03", "Zr–Zr 3.05", "Zr–Zr 3.08", "Zr–Zr 3.13"]}, "at_the_highest_point_r2SCAN": {"on_the_coarser_mesh_mJ_per_m2": 367, "nearest_inequivalent_atoms": [{"element": "Zr", "height_ang": -3.75, "neighbours_ang": "3 Zr at 3.114, 3 Zr at 3.126, 6 Zr at 3.245"}, {"element": "Zr", "height_ang": -1.27, "neighbours_ang": "2 Zr at 3.027, 3 Zr at 3.114, 6 Zr at 3.245, 1 Zr at 3.540"}], "cell_ang": [[3.245, 0.0, 0.0], [1.622, 2.81, 0.0], [0.0, 1.274, 20.011]], "atoms_ang": ["Zr 1.622 0.937 1.244", "Zr 3.245 1.873 3.745", "Zr 1.622 0.937 6.247", "Zr 3.245 1.873 8.735", "Zr 1.622 2.211 11.268", "Zr 3.245 3.147 13.755", "Zr 1.622 2.211 16.257", "Zr 3.245 3.147 18.758"]}}, "energy_at_the_straight_path's_end_mJ_per_m2": {"r2SCAN": 303, "PBEsol": 199, "RPBE": 241, "LDA": 162}, "perfect_crystal_r2SCAN": {"space_group": "P6_3/mmc (194)", "unstrained_cell_to_which_the_indices_refer": {"a_ang": 3.245, "b_ang": 3.245, "c_ang": 5.155, "alpha": 90.0, "beta": 90.0, "gamma": 120.0}, "bulk_modulus_at_fixed_shape_and_sites_GPa": 95, "stress_xx_yy_zz_GPa_tension_positive": [-2.0, -2.0, -5.5], "atoms": [{"element": "Zr", "neighbours_ang": "6 Zr at 3.124, 6 Zr at 3.245"}]}, "run_times": ["r²SCAN relaxation of the perfect crystal, in the DFT code (2 atoms): 15 s on 8 vCPUs (AMD EPYC).", "a search of paths of slip on the learned potential PET-MAD (6 atoms): 16 s on 16 vCPUs (AMD EPYC).", "r²SCAN single points of the perfect crystal, in the DFT code (8 atoms): 48 s on 8 vCPUs (Intel Xeon).", "r²SCAN relaxations and single points along a slip, in the DFT code, 3 runs (8 atoms): 205 to 1,318 s each on 16 vCPUs (AMD EPYC 9755, Intel Xeon 6975P-C).", "PBEsol search for the perfect crystal's volume, in the DFT code (2 atoms): 27 s on 8 vCPUs (Intel Xeon).", "PBEsol single points on r²SCAN's structures, in the DFT code (8 atoms): 141 s on 16 vCPUs (AMD EPYC 9755).", "RPBE search for the perfect crystal's volume, in the DFT code (2 atoms): 25 s on 8 vCPUs (Intel Xeon).", "RPBE single points on r²SCAN's structures, in the DFT code (8 atoms): 148 s on 16 vCPUs (Intel Xeon Platinum 8488C).", "LDA search for the perfect crystal's volume, in the DFT code (2 atoms): 25 s on 8 vCPUs (Intel Xeon).", "LDA single points on r²SCAN's structures, in the DFT code (8 atoms): 123 s on 16 vCPUs (Intel Xeon Platinum 8488C)."]}